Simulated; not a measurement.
{"material": "P2₁/c La₂Si₂O₇(011) on F-43m GaP(110)", "family": "junctions of semiconductors and insulators", "design": {"substrate": "GaP", "film": "La2Si2O7", "fit": 1}, "method": "One abrupt interface between two stoichiometric slabs in vacuum, at 0 K, with the film strained to the substrate. Indices are on the axes of each space group's standard setting. Each crystal was relaxed beforehand in r²SCAN+rVV10 in VASP. The learned potential PET-MAD ranked its faces and endings, and with D3 chose the arrangement, and but for magnetic metals and some other magnets set the film's thinning and inner displacements and each slab's far face, which DFT holds as they are. r²SCAN+rVV10 in our DFT code (PAW, 480 eV, dipole correction) relaxed up to 6 Å on each side of the interface, and the same atoms of each slab alone, for up to three pairs of endings. The values are those of the pair with the highest work of separation less the cost of its two cuts, which is the potential's less what the bare slabs gain in DFT. Band edges are those of the unstrained bulk crystals in HSE06, plus any spin–orbit shift from r²SCAN in VASP, lined up by the atoms' potentials in each slab's middle, and followed to the interface along any field there.", "check_against_measurements": {"summary": "The valence offsets were compared with published measurements on 103 pairs, whatever face was measured, and the conduction offsets on 40, many of them derived from measured gaps. They were 0.91 and 0.93 eV off (root mean square). Half of the valence offsets were within 0.38 eV, but 19 missed by over 1 eV, and the worst by 3.9 eV. Sorted afterwards, those with a face that is said to be made neutral by a partly filled plane, or with a warning of a field, did no better than predicting no change, and those with a gap of over 6 eV were about 1.2 eV off. The work and the dipole are unchecked. About a fifth of the library was added after this comparison: most of its magnets, ordered alloys and semimetals, every crystal of over 24 atoms, and those with Pr, Nd or a noble gas.", "properties": {"valence offset": {"bar": "missed, with a mean error in a change of 0.92 eV, against a bar of 0.35 and 1.76 for predicting no change", "least_change_taken_as_resolved": "0.95 eV"}, "conduction offset": {"bar": "missed, with a mean error in a change of 0.70 eV, against a bar of 0.35 and 1.42 for predicting no change", "least_change_taken_as_resolved": "0.95 eV"}}}, "known_limit": "Our DFT code often warns that a k-mesh, which is shifted off Γ, lacks the crystal's symmetry. For 107 bulk crystals with that warning, the HSE06 gaps were within 0.1 eV of VASP's. Its effect on the slabs is untested.", "warnings": ["Only those faces of La₂Si₂O₇ that have small cells were tried, so it may have one of lower energy.", "Nothing tests how far the two crystals would react in time, or whether this interface could be grown. Other faces, endings or oxygen contents can give very different values."], "caution": "Some of these results are doubtful; see the notes after them.", "substrate": {"formula": "GaP", "space_group": "F-43m", "lattice_lengths_A": [5.434, 5.434, 5.434], "face": "(110)", "cells_in_the_ending": 1, "outer_planes_before_relaxing": "GaP, GaP at 1.9 Å", "on_the_relaxed_bare_face": "each element's outermost atom lies at a depth of 0.0 Å for P and 0.6 Å for Ga", "hse06_gap_eV": 2.21, "r2scan_rvv10_gap_without_spin_orbit_coupling_eV": 1.79, "spin_orbit_coupling_included": true, "bare_ionisation_energy_eV": 5.75, "bare_electron_affinity_eV": 3.53}, "film": {"formula": "La2Si2O7", "space_group": "P2_1/c", "lattice_lengths_A": [5.424, 8.746, 14.177], "face": "(011)", "cells_in_the_ending": 1, "outer_planes_before_relaxing": "La, La at 0.4 Å, O₂ at 0.9 Å, O₃ at 1.4 Å (the cut goes through a plane of La₂O, and leaves it partly filled, with La)", "on_the_relaxed_bare_face": "each element's outermost atom lies at a depth of 0.0 Å for La, 0.1 Å for O and 1.2 Å for Si", "note": "The lattice lengths are the unstrained crystal's, and the bare levels the strained film's.", "hse06_gap_eV": 6.95, "r2scan_rvv10_gap_without_spin_orbit_coupling_eV": 5.57, "spin_orbit_coupling_included": true, "bare_ionisation_energy_eV": 5.06, "bare_electron_affinity_eV": -1.89}, "fit": "1 cell of La₂Si₂O₇(011) on 4 of GaP(110), with [100] along [001], in 83.5 Å² and 212 atoms; the film is strained by +0.2% and −2.6% in the plane and +1.2% along its normal", "values": {"valence_offset_eV": -2.43, "conduction_offset_eV": 2.31, "work_of_separation_J_per_m2": 0.83, "shortest_distance_across_A": 1.95, "interface_dipole_eV": -3.11, "alignment": "straddling (type I), with the lower conduction edge in GaP and the higher valence edge in GaP"}, "standard_errors": {}, "definitions": {"valence_offset_eV": "The film's valence edge less the substrate's.", "conduction_offset_eV": "The film's conduction edge less the substrate's.", "work_of_separation_J_per_m2": "The energy to part the interface into two relaxed slabs, with the film still strained.", "shortest_distance_across_A": "The shortest distance between an atom of the substrate and one of the film.", "interface_dipole_eV": "How far joining raises the film's levels against the substrate's, from where a common vacuum level puts them."}, "search": ["the learned potential PET-MAD, with D3's dispersion, relaxed 32 placings, and has a work of separation of 0.80 J/m² for this one", "GaP ends, before relaxing and in one cell of its face, in GaP, GaP at 1.9 Å", "La₂Si₂O₇ ends, before relaxing and in one cell of its face, in La, La at 0.4 Å, O₂ at 0.9 Å, O₃ at 1.4 Å (the cut goes through a plane of La₂O, and leaves it partly filled, with La)"], "other_endings": [], "bonding": "shortest distance across 1.95 Å (O–Ga, the film's atom first); contacts within 1.17 times their covalent radii and 0.7 Å of both atoms' shortest: O–Ga 3.6 per nm² at 1.95–2.07 Å, La–P 4.8 per nm² at 2.85–3.31 Å", "structure": {"cell_A": [[0.0, 5.434, 0.0], [-15.371, 0.0, 0.0], [0.0, 0.0, 53.76]], "symbols": "Ga P Ga P Ga P Ga P Ga P Ga P Ga P Ga P Ga P Ga P Ga P Ga P Ga P Ga P Ga P Ga P Ga P Ga P Ga P Ga P Ga P Ga P Ga P Ga P Ga P Ga P Ga P Ga P Ga P Ga P Ga P Ga P Ga P Ga P Ga P Ga P Ga P Ga P Ga P Ga P La La O O O O O La O Si O O Si O Si Si O O O La O O O O La O O O Si Si O Si O O Si O La O O O O O La La La La O O O O O La O Si O O Si O Si Si O O O La O O O O La O O O Si Si O Si O O Si O La O O O O O La La La La O O O O O La O Si O O Si O Si Si O O O La O O O O La O O O Si Si O Si O O Si O La O O O O O La La", "substrate_atoms": 80, "positions_from_the_learned_potential_A": [[-9.61, 2.34, 7.14], [-11.53, 1.2, 6.54], [-11.53, 0.0, 8.59], [-9.61, 4.08, 8.68], [-9.61, 2.7, 10.61], [-11.53, 1.34, 10.57], [-11.53, 0.0, 12.51], [-9.61, 4.08, 12.51], [-9.61, 2.72, 14.43], [-11.53, 1.36, 14.43], [-11.53, 0.0, 16.35], [-9.61, 4.08, 16.35], [-9.61, 2.72, 18.27], [-11.53, 1.36, 18.27], [-11.52, 0.02, 20.24], [-9.61, 4.08, 20.18], [-9.62, 2.76, 22.11], [-11.5, 1.36, 22.23], [-11.44, 5.29, 24.12], [-9.62, 3.91, 24.12], [-5.77, 2.34, 7.14], [-7.69, 1.2, 6.54], [-7.69, 0.0, 8.59], [-5.77, 4.08, 8.68], [-5.76, 2.7, 10.61], [-7.69, 1.34, 10.57], [-7.69, 0.0, 12.51], [-5.76, 4.08, 12.51], [-5.76, 2.72, 14.43], [-7.69, 1.36, 14.43], [-7.69, 0.0, 16.35], [-5.76, 4.08, 16.35], [-5.76, 2.72, 18.27], [-7.69, 1.36, 18.27], [-7.7, 0.01, 20.22], [-5.78, 4.08, 20.15], [-5.78, 2.69, 22.01], [-7.71, 1.36, 22.22], [-7.63, 5.14, 23.97], [-5.7, 3.9, 23.96], [-1.93, 2.34, 7.14], [-3.85, 1.2, 6.54], [-3.84, 0.0, 8.59], [-1.92, 4.08, 8.68], [-1.92, 2.7, 10.61], [-3.84, 1.34, 10.57], [-3.84, 0.0, 12.51], [-1.92, 4.08, 12.51], [-1.92, 2.72, 14.43], [-3.84, 1.36, 14.43], [-3.84, 0.0, 16.35], [-1.92, 4.08, 16.35], [-1.92, 2.72, 18.27], [-3.84, 1.36, 18.27], [-3.84, 5.41, 20.14], [-1.91, 4.08, 20.18], [-1.91, 2.76, 22.12], [-3.83, 1.38, 22.03], [-3.85, 5.12, 23.56], [-1.97, 3.98, 24.15], [-13.46, 2.34, 7.14], [-0.01, 1.2, 6.54], [-0.0, 0.0, 8.59], [-13.45, 4.08, 8.68], [-13.45, 2.7, 10.61], [-0.0, 1.34, 10.57], [0.0, 0.0, 12.51], [-13.45, 4.08, 12.51], [-13.45, 2.72, 14.43], [0.0, 1.36, 14.43], [0.0, 0.0, 16.35], [-13.45, 4.08, 16.35], [-13.45, 2.72, 18.27], [0.0, 1.36, 18.27], [-0.0, 0.02, 20.2], [-13.44, 4.09, 20.15], [-13.41, 2.73, 22.04], [-0.01, 1.41, 22.11], [-0.1, 5.32, 23.88], [-13.46, 4.19, 23.84], [-5.55, 0.12, 47.22], [-11.29, 0.34, 47.09], [-3.91, 4.0, 47.01], [-3.65, 1.34, 46.68], [-11.71, 2.61, 46.81], [-13.21, 5.36, 46.33], [-6.7, 1.89, 46.52], [-1.7, 5.35, 45.97], [-9.98, 4.31, 45.78], [-3.68, 2.79, 45.94], [-6.76, 4.42, 45.66], [-9.76, 1.54, 45.69], [-10.7, 2.87, 45.58], [-15.24, 1.29, 45.27], [-6.48, 2.86, 45.24], [-14.21, 0.06, 45.08], [-2.3, 3.13, 45.21], [-15.21, 4.21, 44.96], [-4.89, 2.77, 44.84], [-8.5, 0.15, 44.29], [-11.31, 2.83, 44.03], [-7.34, 2.4, 43.98], [-2.08, 0.49, 43.86], [-13.31, 0.17, 43.72], [-0.79, 2.71, 43.37], [-4.38, 5.37, 42.8], [-9.41, 4.11, 42.63], [-7.0, 5.17, 42.46], [-10.47, 2.88, 42.64], [-2.79, 0.12, 42.47], [-9.6, 1.51, 42.37], [-13.81, 0.11, 42.2], [-14.84, 1.35, 41.85], [-2.22, 4.2, 41.78], [-5.59, 5.37, 41.76], [-14.62, 4.2, 41.77], [-7.46, 2.76, 41.65], [-2.47, 1.36, 41.47], [-11.31, 3.19, 41.3], [-12.58, 0.41, 41.21], [-5.62, 1.28, 40.84], [-5.51, 4.14, 40.66], [-10.37, 0.01, 40.48], [-13.27, 2.69, 40.3], [-0.77, 0.06, 40.05], [-3.67, 2.74, 39.86], [-8.53, 4.04, 39.69], [-8.42, 1.47, 39.5], [-1.46, 2.34, 39.14], [-2.73, 4.99, 39.05], [-11.57, 1.39, 38.88], [-6.58, 5.42, 38.7], [-14.79, 3.99, 38.58], [-8.45, 2.82, 38.59], [-11.83, 3.98, 38.56], [-14.56, 1.41, 38.49], [-0.23, 2.64, 38.15], [-4.46, 1.26, 38.03], [-11.26, 2.63, 37.86], [-3.6, 5.35, 37.74], [-7.09, 3.1, 37.8], [-4.63, 4.1, 37.64], [-9.68, 2.81, 37.54], [-13.15, 0.02, 37.05], [-0.68, 2.64, 36.59], [-12.05, 2.24, 36.52], [-6.71, 0.48, 36.47], [-2.71, 0.09, 36.39], [-5.61, 2.7, 35.93], [-9.08, 5.36, 35.45], [-14.13, 4.06, 35.35], [-11.68, 5.06, 35.18], [-15.16, 2.81, 35.24], [-7.5, 0.1, 35.12], [-14.3, 1.46, 34.95], [-3.16, 0.09, 34.84], [-4.19, 1.32, 34.49], [-6.94, 4.18, 34.42], [-10.31, 5.34, 34.39], [-3.97, 4.17, 34.41], [-12.18, 2.73, 34.28], [-7.19, 1.33, 34.11], [-0.66, 3.16, 33.93], [-1.93, 0.38, 33.84], [-10.34, 1.25, 33.48], [-10.23, 4.11, 33.3], [-15.09, 5.41, 33.12], [-2.62, 2.66, 32.93], [-5.49, 0.04, 32.69], [-8.39, 2.71, 32.5], [-13.25, 4.01, 32.32], [-13.14, 1.44, 32.14], [-6.18, 2.31, 31.77], [-7.45, 4.96, 31.68], [-0.92, 1.36, 31.51], [-11.3, 5.39, 31.34], [-4.14, 3.96, 31.22], [-13.19, 2.78, 31.25], [-1.11, 4.0, 31.38], [-3.91, 1.35, 31.14], [-4.94, 2.59, 30.81], [-9.18, 1.21, 30.63], [-0.62, 2.67, 30.58], [-8.28, 5.29, 30.34], [-11.77, 2.97, 30.55], [-9.36, 4.07, 30.38], [-14.4, 2.79, 30.19], [-2.63, 5.2, 29.62], [-5.48, 2.69, 29.31], [-1.48, 2.68, 29.23], [-11.39, 0.26, 28.8], [-7.46, 5.39, 28.92], [-10.26, 2.58, 28.74], [-13.67, 0.26, 27.59], [-3.53, 3.76, 27.8], [-0.97, 0.15, 27.94], [-4.61, 2.55, 27.94], [-12.09, 5.17, 27.45], [-3.65, 1.22, 27.99], [-8.17, 5.33, 27.41], [-9.05, 1.23, 27.31], [-12.04, 3.56, 27.29], [-15.12, 5.15, 27.01], [-8.89, 3.89, 27.36], [-1.8, 2.33, 27.01], [-11.65, 0.49, 26.03], [-5.65, 2.48, 26.76], [-7.29, 5.43, 26.01], [-15.29, 0.71, 25.66], [-15.06, 3.58, 26.73], [-7.6, 2.52, 25.9], [-13.31, 2.24, 25.89]], "relaxed_positions_A": [[-9.61, 2.34, 7.14], [-11.53, 1.2, 6.54], [-11.53, 0.0, 8.59], [-9.61, 4.08, 8.68], [-9.61, 2.7, 10.61], [-11.53, 1.34, 10.57], [-11.53, 0.0, 12.51], [-9.61, 4.08, 12.51], [-9.61, 2.72, 14.43], [-11.53, 1.36, 14.43], [-11.53, 0.0, 16.35], [-9.61, 4.08, 16.35], [-9.61, 2.72, 18.27], [-11.53, 1.36, 18.27], [-11.51, 0.02, 20.25], [-9.6, 4.07, 20.19], [-9.61, 2.76, 22.13], [-11.49, 1.36, 22.24], [-11.44, 5.3, 24.16], [-9.61, 3.93, 24.13], [-5.77, 2.34, 7.14], [-7.69, 1.2, 6.54], [-7.69, 0.0, 8.59], [-5.77, 4.08, 8.68], [-5.76, 2.7, 10.61], [-7.69, 1.34, 10.57], [-7.69, 0.0, 12.51], [-5.76, 4.08, 12.51], [-5.76, 2.72, 14.43], [-7.69, 1.36, 14.43], [-7.69, 0.0, 16.35], [-5.76, 4.08, 16.35], [-5.76, 2.72, 18.27], [-7.69, 1.36, 18.27], [-7.69, 0.01, 20.23], [-5.77, 4.08, 20.16], [-5.77, 2.69, 22.04], [-7.7, 1.35, 22.23], [-7.6, 5.14, 24.0], [-5.67, 3.89, 24.0], [-1.93, 2.34, 7.14], [-3.85, 1.2, 6.54], [-3.84, 0.0, 8.59], [-1.92, 4.08, 8.68], [-1.92, 2.7, 10.61], [-3.84, 1.34, 10.57], [-3.84, 0.0, 12.51], [-1.92, 4.08, 12.51], [-1.92, 2.72, 14.43], [-3.84, 1.36, 14.43], [-3.84, 0.0, 16.35], [-1.92, 4.08, 16.35], [-1.92, 2.72, 18.27], [-3.84, 1.36, 18.27], [-3.83, 5.41, 20.15], [-1.91, 4.08, 20.18], [-1.91, 2.75, 22.12], [-3.82, 1.38, 22.05], [-3.82, 5.11, 23.59], [-1.94, 3.94, 24.16], [-13.46, 2.34, 7.14], [-0.01, 1.2, 6.54], [-0.0, 0.0, 8.59], [-13.45, 4.08, 8.68], [-13.45, 2.7, 10.61], [-0.0, 1.34, 10.57], [0.0, 0.0, 12.51], [-13.45, 4.08, 12.51], [-13.45, 2.72, 14.43], [0.0, 1.36, 14.43], [0.0, 0.0, 16.35], [-13.45, 4.08, 16.35], [-13.45, 2.72, 18.27], [0.0, 1.36, 18.27], [0.01, 0.01, 20.21], [-13.44, 4.09, 20.16], [-13.4, 2.73, 22.05], [0.0, 1.41, 22.13], [-0.09, 5.32, 23.9], [-13.44, 4.18, 23.85], [-5.57, 0.13, 47.25], [-11.31, 0.34, 47.12], [-3.93, 4.0, 47.04], [-3.67, 1.35, 46.71], [-11.73, 2.62, 46.84], [-13.23, 5.37, 46.36], [-6.72, 1.89, 46.55], [-1.72, 5.36, 46.0], [-10.0, 4.31, 45.81], [-3.7, 2.8, 45.97], [-6.78, 4.43, 45.7], [-9.78, 1.55, 45.72], [-10.72, 2.87, 45.61], [-15.26, 1.3, 45.3], [-6.5, 2.87, 45.27], [-14.23, 0.06, 45.11], [-2.32, 3.14, 45.24], [-15.23, 4.22, 44.99], [-4.91, 2.78, 44.87], [-8.52, 0.16, 44.33], [-11.33, 2.83, 44.06], [-7.36, 2.4, 44.01], [-2.1, 0.49, 43.9], [-13.33, 0.18, 43.76], [-0.81, 2.72, 43.41], [-4.4, 5.37, 42.84], [-9.43, 4.11, 42.66], [-7.02, 5.18, 42.5], [-10.49, 2.88, 42.67], [-2.81, 0.13, 42.5], [-9.62, 1.52, 42.4], [-13.83, 0.12, 42.23], [-14.86, 1.35, 41.89], [-2.24, 4.21, 41.81], [-5.6, 5.37, 41.79], [-14.64, 4.2, 41.8], [-7.48, 2.77, 41.68], [-2.49, 1.36, 41.5], [-11.33, 3.19, 41.33], [-12.6, 0.41, 41.24], [-5.64, 1.28, 40.87], [-5.53, 4.15, 40.69], [-10.39, 0.01, 40.52], [-13.29, 2.7, 40.33], [-0.79, 0.07, 40.08], [-3.69, 2.75, 39.9], [-8.55, 4.05, 39.72], [-8.44, 1.48, 39.53], [-1.48, 2.34, 39.17], [-2.75, 5.0, 39.08], [-11.59, 1.4, 38.91], [-6.6, 5.42, 38.74], [-14.81, 3.99, 38.61], [-8.47, 2.82, 38.62], [-11.85, 3.99, 38.6], [-14.58, 1.41, 38.53], [-0.25, 2.64, 38.18], [-4.48, 1.27, 38.06], [-11.28, 2.63, 37.9], [-3.62, 5.35, 37.78], [-7.11, 3.1, 37.83], [-4.65, 4.1, 37.67], [-9.7, 2.81, 37.57], [-13.17, 0.03, 37.09], [-0.7, 2.64, 36.62], [-12.07, 2.24, 36.55], [-6.73, 0.48, 36.5], [-2.73, 0.09, 36.42], [-5.63, 2.71, 35.96], [-9.1, 5.36, 35.48], [-14.15, 4.06, 35.38], [-11.7, 5.07, 35.21], [-15.18, 2.82, 35.27], [-7.52, 0.1, 35.15], [-14.32, 1.47, 34.99], [-3.18, 0.09, 34.87], [-4.21, 1.32, 34.52], [-6.96, 4.18, 34.45], [-10.33, 5.34, 34.43], [-3.99, 4.17, 34.44], [-12.2, 2.74, 34.32], [-7.21, 1.33, 34.14], [-0.68, 3.17, 33.97], [-1.95, 0.38, 33.88], [-10.36, 1.26, 33.51], [-10.25, 4.12, 33.33], [-15.11, 5.42, 33.15], [-2.64, 2.67, 32.96], [-5.51, 0.04, 32.72], [-8.41, 2.72, 32.53], [-13.27, 4.02, 32.36], [-13.16, 1.45, 32.17], [-6.2, 2.31, 31.8], [-7.47, 4.97, 31.71], [-0.94, 1.37, 31.54], [-11.32, 5.39, 31.37], [-4.16, 3.97, 31.25], [-13.21, 2.79, 31.28], [-1.13, 4.01, 31.42], [-3.93, 1.36, 31.16], [-4.96, 2.6, 30.84], [-9.19, 1.21, 30.64], [-0.64, 2.68, 30.61], [-8.3, 5.3, 30.36], [-11.79, 2.99, 30.57], [-9.38, 4.08, 30.39], [-14.42, 2.8, 30.22], [-2.65, 5.21, 29.68], [-5.51, 2.69, 29.34], [-1.5, 2.69, 29.27], [-11.4, 0.28, 28.81], [-7.47, 5.38, 28.95], [-10.27, 2.58, 28.78], [-13.69, 0.24, 27.59], [-3.55, 3.77, 27.84], [-0.98, 0.17, 27.97], [-4.63, 2.55, 27.97], [-12.1, 5.17, 27.47], [-3.68, 1.22, 28.01], [-8.17, 5.32, 27.43], [-9.05, 1.23, 27.33], [-12.04, 3.57, 27.29], [-15.15, 5.17, 27.03], [-8.9, 3.9, 27.36], [-1.83, 2.34, 27.06], [-11.67, 0.51, 26.04], [-5.67, 2.5, 26.78], [-7.29, 5.43, 26.03], [-15.33, 0.71, 25.67], [-15.1, 3.59, 26.71], [-7.61, 2.52, 25.93], [-13.35, 2.25, 25.95]], "largest_force_eV_per_A": 0.073}, "notes_on_the_results": {"warnings": ["Alone, the slab of La₂Si₂O₇ has states deep in its gap, as a face that isn't fully reconstructed does. Its bare levels, the dipole and the work may therefore be far from a real surface's, and so may the line-up where the crystals hardly bond."]}, "run_times": ["structure search with the learned potential PET-MAD and D3 (212 atoms): 717 s on 16 vCPUs (Intel Xeon).", "r²SCAN+rVV10 potentials and edges of a bulk crystal in our DFT code, 2 runs (2 to 44 atoms): 3 to 11 s each on 16 vCPUs (AMD EPYC).", "HSE06 band edges of a bulk crystal in our DFT code (2 atoms): 8 s on 16 vCPUs (Intel Xeon).", "HSE06 band edges of a bulk crystal in our DFT code (44 atoms): 19 s on 60 vCPUs (AMD EPYC).", "r²SCAN+rVV10 relaxation of a slab in our DFT code, 3 runs (80 to 212 atoms): 48 to 1,025 s each on 16 vCPUs (AMD EPYC).", "r²SCAN+rVV10 single point of a slab in our DFT code, 3 runs (80 to 212 atoms): 44 to 321 s each on 16 vCPUs (AMD EPYC, Intel Xeon)."]}